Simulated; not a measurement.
{"what": "One Ar atom of 15 eV hits a monolayer of WSe₂, along the normal, as an ion from a plasma would", "aimed_at": "a point 0.1 Å from the highest atom, which is Se", "series": "Other records change one of the energy, the projectile, the angle, the aim and the surface.", "method": "Born–Oppenheimer dynamics on r²SCAN forces from plane-wave PAW DFT in VASP, at a cutoff of 400 eV, with the PAW files Se_GW, W_sv_GW and Ar_GW, the Γ point, Gaussian smearing of 0.08 eV and no dipole correction. Our script moved the atoms by velocity Verlet, with a varying time step. The slab was relaxed in r²SCAN, to forces of 0.03 eV/Å, and starts at rest, with no thermal or zero-point motion. The Ar arrives as a neutral atom with 15 eV far from the surface, and stands for an ion that has been neutralised on its way in. Atoms over 6.8 Å to the side of the first contact have a weak friction, which takes up what would have spread sideways, unless the projectile has touched them or they're off their sites. Spin-polarised states are tried as atoms come loose. They're also tried every 70 steps while a bond is broken. From 241 fs on, up to 32 more trials come every four steps while a recoil of B, C, N, O, S, Se, Mo or W that has been torn from its bonds has no moment, or has come back with a high spin (when a lower one is tried), and up to 20 of them every ten steps while a bond is broken and there's no spin. A torn recoil counts as loose. If a trial's state is lower, and the atom or group that gains the moment is loose, that gets the difference back as motion, having been pulled back by too high a state. Otherwise the difference is lost. Whatever comes clear of the slab is taken out of the cell, and its energy is corrected for the rest of its way by calculating it and the slab apart. The run ends 60 fs after the last atom had 1 eV or was on its way out, or at a limit of time or steps. It goes on for up to 510 fs after the hardest collision while a halogen, or a projectile heavier than He, is driven in and most of the energy is potential, since it may then rebound. If a bond has changed, or the slab has gained or lost an atom, it's then relaxed with its back held, which is a sudden quench.", "surface": "The sheet has the bulk crystal's lattice, and hangs free. For this impact it was repeated sideways, to 1.94 times the area. The cell is W₃₁Se₆₂, over 292 Å², and 3.3 Å thick.", "known_errors": "This is one trajectory, and no yield or mean. The first collision changes smoothly with the aim and the energy, but what leaves and what damage stays can change wholly with a shift of a few tenths of an Å, as a real surface's vibrations would bring. The surface is undamaged, where one under a plasma is soon disordered. The electrons stay in their ground state, so an ion's neutralisation energy and any heating of the electrons are left out. The usual cells' sizes and frictions were tested with the learned potential NEP89 and a ZBL repulsion, on 780 impacts of Ar at 25 to 75 eV on 13 surfaces, against cells of about 800 to 1,500 atoms, which for the amorphous ones were wider but no deeper. The projectile's fate was the same in 97%, and the energy that it kept differed by a mean 0.4% of the impact's. Where either cell lost an atom off its top, both lost as many in about 70%. The counts of broken bonds differed by 28% of their mean. The sheet has no substrate, which would stiffen it, and could catch or send back what passes through. This sort of impact hasn't been checked against measurements.", "depths": "Depths count down from the host's top, which is the highest atom of its own elements in the slab at rest, outside any loose molecule, and are negative above that. Bonds are judged by distance.", "first_atoms_near_the_line_of_flight_in_r²SCAN": [{"atom": "Se", "depth_Å": 0.0, "off_the_line_by_Å": 0.1, "bonded_to": "3 W", "its_shortest_bond_Å": 2.53, "Bader_charge_e": -0.57}, {"atom": "W", "depth_Å": 1.67, "off_the_line_by_Å": 1.81, "bonded_to": "6 Se", "its_shortest_bond_Å": 2.53, "Bader_charge_e": 1.14}, {"atom": "W", "depth_Å": 1.67, "off_the_line_by_Å": 1.94, "bonded_to": "6 Se", "its_shortest_bond_Å": 2.53, "Bader_charge_e": 1.14}, {"atom": "W", "depth_Å": 1.67, "off_the_line_by_Å": 1.97, "bonded_to": "6 Se", "its_shortest_bond_Å": 2.53, "Bader_charge_e": 1.13}], "outcome_in_r²SCAN": "The Ar is reflected, and keeps 2.54 eV (17.0% of its energy). Nothing else leaves within 693 fs. No bond is left broken or new.", "the_trajectory_in_r²SCAN": {"fs": 693, "steps": 149, "the_projectile's_greatest_depth_Å": -1.53, "its_closest_approaches_Å": {"Se": 1.75}, "what_came_clear": [{"what": "Ar", "through": "the top", "clear_after_fs": 116, "kinetic_energy_far_away_eV": 2.54, "degrees_from_the_normal": 14, "turned_by_degrees": 166, "cost_of_the_rest_of_its_way_when_taken_out_eV": 0.02}], "greatest_kinetic_energy_of_one_of_the_slab's_atoms_eV": {"Se": {"in_the_trajectory": 7.48, "from_a_head-on_collision_of_two_free_atoms": 13.38}, "W": {"in_the_trajectory": 1.92, "from_a_head-on_collision_of_two_free_atoms": 8.8}}, "where_the_energy_is_at_the_end_eV": {"the_motion_of_all_that_left": 2.54, "the_motion_of_all_that_stayed": 3.69, "potential_energy": 6.91, "taken_up_by_friction": 1.96, "lost_by_the_total's_error": -0.1}, "some_steps": {"columns": ["fs", "the projectile's depth, Å", "its kinetic energy, eV", "its nearest atom, Å", "the slab's kinetic energy, eV", "the potential energy, eV"], "rows": [[1.3, -3.89, 15.01, "Se 3.89", 0.0, -0.01], [8.9, -3.24, 14.93, "Se 3.24", 0.0, 0.07], [16.6, -2.59, 14.1, "Se 2.60", 0.01, 0.89], [25.0, -1.95, 9.26, "Se 1.99", 0.29, 5.47], [31.4, -1.62, 2.34, "Se 1.75", 2.3, 10.45], [49.9, -1.8, 2.09, "Se 2.65", 5.59, 7.4], [68.4, -2.41, 2.53, "Se 3.57", 5.25, 7.32], [86.9, -3.04, 2.56, "Se 3.92", 8.2, 4.33], [105.4, -3.67, 2.56, "Se 4.14", 5.83, 6.71], [151.3, null, null, null, 2.6, 9.97], [662.5, null, null, null, 3.72, 7.03]]}}, "the_hardest_collision": {"about": "The step with the greatest force on the projectile, before anything had left. Its potential energy counts from the slab at rest and the projectile far away, and is a single point in each method on r²SCAN's structures.", "fs": 31.4, "depth_Å": -1.62, "nearest_atom": "Se", "distance_Å": 1.75, "r²SCAN_force_eV_per_Å": 27.0, "the_projectile's_kinetic_energy_eV": 2.34, "potential_energy_eV": {"r²SCAN": 10.45, "r²SCAN+rVV10": 10.3, "PBEsol": 9.86, "RPBE": 10.77}, "the_methods'_spread": "0.91 eV, which is 6% of the impact's energy", "potential_energy_in_tests_eV": {"r²SCAN with more k-points": 10.46}}, "starting_structure": {"about": "36 atoms at and beneath the first contact, relaxed in r²SCAN. All places are in Cartesian Å, with x and y from the aim, and z from the host's top. The line of flight crosses x = y = 0 at z = 0.00.", "cell": [[11.55, -14.289, 0.0], [6.6, 17.147, 0.0], [0.0, 0.0, 17.3]], "r²SCAN_gap_on_these_k-points_eV": 2.23, "atoms": ["Se -0.09 -0.03 0.00", "Se 3.21 -0.03 0.00", "Se 1.56 2.82 0.00", "Se 1.56 -2.89 0.00", "Se -1.74 2.82 0.00", "Se -1.74 -2.89 0.00", "Se -3.39 -0.03 0.00", "Se 4.86 2.82 0.00", "Se 4.86 -2.89 0.00", "Se -0.09 5.68 0.00", "Se -0.09 -5.75 0.00", "Se -5.04 2.82 0.00", "Se -5.04 -2.89 0.00", "Se 6.51 -0.03 0.00", "Se 3.21 5.68 0.00", "W 1.56 0.92 -1.67", "W -0.09 -1.94 -1.67", "W -1.74 0.92 -1.67", "W 3.21 -1.94 -1.67", "W -0.09 3.78 -1.67", "W -3.39 -1.94 -1.67", "W 4.86 0.92 -1.67", "W 3.21 3.78 -1.67", "W 1.56 -4.80 -1.67", "W -3.39 3.78 -1.67", "W -1.74 -4.80 -1.67", "W -5.04 0.92 -1.67", "Se -0.09 -0.04 -3.33", "Se 3.21 -0.03 -3.33", "Se 1.56 2.82 -3.33", "Se 1.56 -2.89 -3.33", "Se -1.74 2.82 -3.33", "Se -1.74 -2.89 -3.33", "Se -3.39 -0.03 -3.33", "Se 4.86 2.82 -3.33", "Se 4.86 -2.89 -3.33"]}, "run_times": ["r²SCAN relaxation in VASP (93 atoms): 1,131 s on 32 vCPUs (AMD EPYC).", "single points of a free atom or molecule in VASP, in several spin states (r²SCAN) (1 atoms): 32 s on 16 vCPUs (AMD EPYC).", "a leg of a r²SCAN trajectory in VASP, 3 runs (94 atoms): 1,949 to 7,326 s each on 32 vCPUs (Intel Xeon).", "single points in VASP (r²SCAN, r²SCAN+rVV10, PBEsol, RPBE), 2 runs (93 to 94 atoms): 369 to 1,595 s each on 32 vCPUs (AMD EPYC, Intel Xeon).", "single points of a free atom or molecule in VASP, in several spin states (r²SCAN, r²SCAN+rVV10, PBEsol, RPBE) (1 atoms): 54 s on 16 vCPUs (AMD EPYC).", "r²SCAN single point in VASP, with Bader's charges by critic2 (93 atoms): 375 s on 32 vCPUs (Intel Xeon).", "single point in VASP (r²SCAN), 2 runs (93 to 94 atoms): 881 to 1,104 s each on 32 vCPUs (AMD EPYC, Intel Xeon)."]}